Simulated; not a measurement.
{"formula": "Ti3VIn2", "space_group": "P-3m1", "property": "magnetocrystalline anisotropy and orbital moments", "method": {"name": "r²SCAN with spin–orbit coupling, in the projected form, by second variation, summed by tetrahedra", "program": "dft", "known_error": "On 20 ferromagnetic metals in our tests, given their measured structures and orders, it had the measured easy direction for 16 and the anisotropy constant within a factor of two for 10, but another order can reverse its sign. r²SCAN has no unique form for spins that can tilt. On 60 random magnets with small cells, in the DFT code but with smearing, older PAW data and coarser k-meshes, the spin–orbit part in its multicollinear form, which we trust less, differed from the projected form's by a median of 21%, and had the other sign for 6. In the projected form, second variation came within 10% of self-consistent runs for 56 of the 58 of those that had both."}, "notes": ["The anisotropy is for 0 K, and includes the dipolar energy. We haven't tested the orbital moments against measurements.", "An element's sites are numbered as they come in the structure.", "The remaining notes are on the crystal's structure and ground state.", "r²SCAN can give a metal moments that are too large, or that the real one lacks, and can choose the wrong order."], "structure": {"cell": {"a": 4.671, "c": 5.711}, "sites": [["Ti", "1a", 0, 0, 0], ["Ti", "2d", "1/3", "2/3", 0.3137], ["V", "1b", 0, 0, 0.5], ["In", "2d", "1/3", "2/3", 0.8]], "relaxed_in": "r²SCAN", "starting_structure": "a guess, made by putting other elements into a known structure and scaling its cell"}, "values": {"anisotropy_constant_MJ_per_m3": -0.13, "anisotropy_energy_meV_per_magnetic_atom": -0.087, "easy_plane_at_right_angles_to": "c", "direction_is_clear_of_the_k_point_error": true, "spin_magnetisation_T": 0.09, "orbital_moments_μB": {"spins along c": {"Ti1": -0.017, "Ti2": -0.006, "V": -0.024}, "spins along a": {"Ti1": -0.011, "Ti2": -0.013, "V": -0.025}}}, "ground_state": {"method": "r²SCAN", "program": "dft", "energy_above_hull_meV_per_atom": 48, "magnetic_order": "ferromagnetic"}, "notes_on_the_results": {"notes": ["Spin–orbit coupling is added to the collinear state by second variation. In r²SCAN the spin moments within atomic spheres are Ti1 −0.50, Ti2 −0.31, V 1.97 μB. The magnetic atoms are taken to be those of V.", "The spins lie in the plane at right angles to c. Along c they cost 0.087 meV per magnetic atom more, so K = −0.130 MJ/m³, to within about 0.007 from the k-points and how they are summed.", "In meV per magnetic atom, the energy along a less that along c is made of −0.063 from spin–orbit coupling in second variation with smearing, −0.009 from removing the smearing and −0.015 from the dipolar fields between the atoms (without a sample's shape). Half the change in each element's spin–orbit energy is Ti −0.020, V −0.001, In −0.041. That splits what two elements cause together equally between them, and would add up to the first part if second order were exact.", "Orbital moments are means over a site's atoms, projected on orthogonalised (Löwdin) atomic orbitals, in second variation, and positive where parallel to the atom's spin.", "The anisotropy field 2|K|/M would be 3.68 T, but no field, magnetic hardness or energy product is given as a value where μ₀M is under 0.2 T.", "The dipolar part is summed over the spin density of the run without spin–orbit coupling. It leaves out each atom's field on itself, taking an atom to be all the points that lie nearest to it.", "In its projected form, r²SCAN sees the spin density only along the direction that is being tested, so a tilt of the spins away from that direction has no exchange field.", "The finest k-mesh has 3,584 points. The directions' energies are summed on it by tetrahedra, which have no smearing but converge more slowly with the k-mesh. The density, the spin and orbital moments and the elements' shares have a Gaussian smearing of 0.1 eV. The PAW data and the cutoff, of 429 eV, are the defaults of the DFT code."]}, "run_times": {"this_property": ["r²SCAN single point (6 atoms, 448 k-points, spin-polarised): 13 s on 4 vCPUs (Intel Xeon).", "NumPy and SciPy, dipolar sum over the spin density: 2 s on 4 vCPUs (Intel Xeon).", "r²SCAN single point with force-theorem magnetic anisotropy, continued from the converged state (6 atoms, 448 k-points, 3,584-point k-mesh for the non-self-consistent bands, spin-polarised): 71 s on 4 vCPUs (Intel Xeon).", "Together these used 5.7 vCPU-minutes."]}}